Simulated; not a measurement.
{"reaction": "Pt(CH3)2(CO)2 + CH3CH2I → Pt(C2H5)(CH3)2I(CO)2", "what": "Oxidative addition in the gas: the metal inserts into the C–I bond of CH3CH2I.", "about": "One reaction of two uncharged molecules in the gas. The first is a precursor for atomic layer or chemical vapour deposition, a fragment of one or the product of its earlier exchanges, and the other a co-reactant, etchant, by-product or radical that it may meet. Such reactions run where doses overlap, and are only analogues of those on a surface. The reaction was listed by rule, so the same pair may react faster in another way, and its molecules may never have been made. Each is taken as a monomer, though some, such as BH3 and many of Al's, dimerise. Formulas show which atoms are joined, and no multiple bonds.", "method": {"program": "PySCF 2.15.1, in Gaussian basis sets with density fitting. Elements beyond Kr have scalar-relativistic core potentials, and lighter ones no relativity.", "search": "The learned potential OrbMol-v2 searched each molecule's shapes, conformers and spins. It sought the path from random guesses with the bonds half made, and by drawing the free molecules together, and followed each saddle down on both sides. Isomers of one complex are taken to interconvert freely.", "structures": "The lowest few forms of each molecule and the lowest path's saddles were relaxed in ωB97X-D3(BJ), in def2-TZVP with def2-SVP on C and H. So were that path's intermediates, and the reactants' complex and the deepest one where the potential binds them by over 34 kJ/mol, in one whole spin. That functional also gave the harmonic vibrations (by finite differences), the dipoles, the Mayer bond orders and the Hirshfeld charges, whose free atoms are spherical, spin-restricted Hartree–Fock ones.", "energies": "Single points on those structures in def2-TZVPD, with no counterpoise correction. ωB97M-V is the main method, and each molecule has the spin that is lowest in it. Open shells are unrestricted, and so is a singlet saddle, pair's complex or molecule with a partly filled d shell, where ωB97X-D3(BJ) finds that lower. Those states were tested for stability only in that functional, from which the others start. The d⁰ molecules of Cr, Ru and Os were tested too, unless a doubt says otherwise, but are taken as open shells only where all four functionals prefer that by 8 kJ/mol or more, since exact exchange favours it. Other singlet molecules are restricted and untested. r²SCAN has no exact exchange, and usually puts barriers too low. Spin–orbit coupling is left out, but for the levels of free O, OH and halogen atoms, which are from separate first-order PBE0 runs in our DFT code.", "thermal_terms": "Ideal gases at 1 bar, of rigid rotors with unscaled harmonic vibrations, each in one conformer. The entropy of modes under about 100 cm⁻¹ is damped by Grimme's formula. All the methods share these terms.", "rates": "Transition-state theory from the free reactants over each saddle, with Eckart's tunnelling. That is in series with their meeting, as hard spheres 5 Å across, and with the products' parting, by detailed balance with such a meeting (or for a single product, with its falling apart at kT/h). They're forward rates, in the limit of high pressure, with any complex in a steady state. An error of 10 kJ/mol changes one eightfold at 300 °C. The shared entropies' error can be tenfold too, and isn't in the spread."}, "known_errors": ["Against measurements on small molecules, ωB97M-V missed three of our five marks. Its reaction enthalpies are off by 7 kJ/mol on average (8%) in 27 cases with no transition metal, which passed, and by 20 (24%) in 14 with one, which missed. Its 16 rates of abstraction are off threefold on average, which passed. Its 12 other rates are off twentyfold, and their changes between like cases by 106%, which missed. The worst are its only two of transition metals: Ti(NMe2)4 with NH3 is ten million times too slow, for no known reason, and Fe(CO)4 with H2, which changes spin, 20,000 times too fast. Its 20 activation energies are off by 7 kJ/mol (42%), which missed. In that order CCSD(T), which lacks that Ti case, is off by 6%, 16%, elevenfold, eightfold and 21%. Four more cases have no calculated rate. Nearly all the rates are of silanes and germanes, and none is of Mo, W, Ru, Rh or Ir, nor of an exchange between centres, a silylation, an addition to an oxo or a transfer of O.", "In 47 random cases with a rate, most of them small, a separate search from other random starts gave one over ten times higher in 1 (2%), by 300,000 times, and over ten times lower in 2.", "DFT refines only the potential's lowest saddle for a stage, unless that fails. "], "molecules": {"Pt(CH3)2(CO)2": {"spin": "singlet", "charges_e": ["Pt +0.27"], "dipole_D": 1.46, "symmetry_number": 2}, "CH3CH2I": {"spin": "singlet", "reacting_bonds": ["C–I 2.13 Å, order 1.03"], "charges_e": ["C -0.08"], "dipole_D": 1.91, "symmetry_number": 1}, "Pt(C2H5)(CH3)2I(CO)2": {"spin": "singlet", "reacting_bonds": ["Pt–C 2.08 Å, order 0.85", "Pt–I 2.70 Å, order 0.67"], "charges_e": ["Pt +0.44"], "dipole_D": 4.45, "symmetry_number": 1}}, "the_parted_bond_in_the_product": "C–I 3.47 Å, order 0.02", "reaction_enthalpy_at_298_K_kJ_mol": {"ωB97M-V": -6.9, "PW6B95-D3(BJ)": 0.5, "PBE0-D3(BJ)": -3.9, "r²SCAN-D4": -7.8, "range": "8.3 kJ/mol, of values near zero", "signs": "too near zero to tell"}, "of_which_zero_point_kJ_mol": 7.6, "reaction_entropy_at_298_K_J_mol_K": -183.5, "ωB97M-V_reaction_free_energy_at_1_bar_kJ_mol": {"100 °C": 62.2, "200 °C": 81.2, "300 °C": 100.1, "400 °C": 119.0}, "paths": [{"whole_spin": "singlet", "tries": 128, "path": "The lowest found. A lower one may exist.", "stages": [{"saddle_between": "the reactants' complex and the product, by descents in DFT", "imaginary_mode_cm-1": "449i", "enthalpy_over_the_free_reactants_at_298_K_kJ_mol": {"ωB97M-V": 199.1, "PW6B95-D3(BJ)": 188.6, "PBE0-D3(BJ)": 190.4, "r²SCAN-D4": 179.7, "range": "19.4 kJ/mol, 10% of their mean size", "signs": "agree"}, "of_which_zero_point_kJ_mol": -0.8, "entropy_at_298_K_J_mol_K": -179.6, "parting": ["C–I 2.60 Å, order 0.62"], "forming": ["Pt–C 2.65 Å, order 0.30", "Pt–I 2.77 Å, order 0.40"], "charge_on_the_first_reactants_atoms_e": 0.05, "structure_Å": "Pt 0.00 0.00 0.00; C -1.18 0.56 -1.67; H -2.13 0.01 -1.73; H -0.63 0.38 -2.61; H -1.40 1.63 -1.61; C 1.14 1.65 -0.58; H 1.28 1.67 -1.68; H 2.13 1.60 -0.11; H 0.66 2.60 -0.30; C -1.18 -1.54 0.29; O -1.88 -2.42 0.41; C -0.16 0.93 1.80; O -0.36 1.62 2.68; C 0.56 -2.42 -2.25; H 0.67 -3.29 -1.59; H -0.50 -2.14 -2.30; H 0.88 -2.73 -3.26; C 1.43 -1.27 -1.82; H 1.19 -0.30 -2.26; H 2.50 -1.48 -1.93; I 2.19 -1.57 0.64"}]}], "rates": {"°C": [100, 200, 300, 400], "log10_rate_constant_cm3_per_molecule_and_s": {"ωB97M-V": [-43.7, -37.7, -33.7, -30.9], "PW6B95-D3(BJ)": [-42.2, -36.5, -32.7, -30.1], "PBE0-D3(BJ)": [-42.5, -36.7, -32.9, -30.2], "r²SCAN-D4": [-41.0, -35.5, -31.9, -29.4], "range": [2.7, 2.2, 1.8, 1.5]}, "ωB97M-V_log10_chance_per_collision": [-34.0, -28.1, -24.1, -21.4], "ωB97M-V_limited_at_300_°C_by": "a saddle", "ωB97M-V_tunnelling_factor_at_the_highest_saddle": [1.1, 1.1, 1.1, 1.0]}, "doubts": ["A single product has to lose its energy in collisions, so at a reactor's low pressure the rate can be far lower, or the product may fall apart in another way.", "Only side-on paths were sought, and none by attack on the carbon's back or by radicals."], "run_times": ["search over shapes, conformers and spins, with the learned potential OrbMol-v2, 3 runs (8 to 21 atoms): 19 to 221 s each on 4 vCPUs (AMD EPYC).", "ωB97X-D3(BJ) relaxations and vibrations, and single points in four functionals, in PySCF, 2 runs (13 to 21 atoms): 477 to 3,526 s each on 8 vCPUs (AMD EPYC, Intel Xeon).", "ωB97X-D3(BJ) relaxations and vibrations, and single points in four functionals, in PySCF (8 atoms): 100 s on 4 vCPUs (AMD EPYC).", "search for a reaction's path, with the learned potential OrbMol-v2, 2 runs (21 atoms): 900 to 959 s each on 16 vCPUs (AMD EPYC).", "ωB97X-D3(BJ) saddle search and vibrations, and single points in four functionals, in PySCF (21 atoms): 5,808 s on 8 vCPUs (AMD EPYC)."]}